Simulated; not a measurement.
{"series": "Adsorption of CO on NHx-ended nitrides, beyond DFT", "what_changes": "the nitride", "about": "These values are gathered from the members' own records, and the series may have further members that aren't given here. A pair of members is compared in the methods that have both. The methods disagree on it if two put it in opposite orders, each by more than any stated margin, and it's otherwise too close to tell if one is within that margin. Signs are counted likewise. A percentage is null where the mean size is within the margin. Agreement between methods doesn't show that they're right.", "quantities": [{"quantity": "adsorption energy, in eV", "methods_and_checks": ["Plane-wave PAW DFT, with one adsorbate in a periodic slab's cell. A learned potential proposed the poses, r²SCAN+rVV10 relaxed the best, and the other functionals took its lowest structure, which they relaxed again on metals and left as it was elsewhere, so another form may be lower in them. Each value is for the lowest structure found in which the adsorbate stays whole, counted from the clean slab and the free adsorbate, and is negative for binding. A member that reacted in every start, or in effect in its lowest structure, is missing. Reactions weren't searched for and no barrier was calculated, so a member with no remark on a lower product may be only metastable too. Members can also differ in their cell, as each one's coverage shows, and unlike surfaces in their slab's thickness and in how fully they're ended. The methods beyond DFT are single points on r²SCAN+rVV10's structures. The RPA takes the whole slab and PBEsol's orbitals, and rSE adds renormalised single excitations. A CCSD(T)-corrected value is RPA+rSE's on the slab, or failing that r²SCAN+rVV10's, plus CCSD(T)'s difference from it on a capped cluster."], "members": [{"member": "β-Si₃N₄(0001) with 6.0 NH₂ and 6.0 NH per nm²", "note": "0.7 per nm²; no bond to the surface; the search also met a lower product of a reaction, at -0.26 eV in r²SCAN+rVV10; in r²SCAN+rVV10 its class is unchecked against measurements; in CCSD(T) its class is unchecked against measurements", "CCSD(T)-corrected": -0.12, "RPA+rSE": -0.14, "RPA": -0.06, "r²SCAN+rVV10": -0.17, "rev-vdW-DF2": -0.14, "RPBE-D3": -0.17, "HSE06-D3": -0.18, "ωB97M-V": -0.16}, {"member": "TiN(111), with a full layer of NH in the places of the next N", "note": "1.1 per nm²; C bonded to the surface's N at 1.21 Å, with 1 N–H bond of the slab opened; in r²SCAN+rVV10 its class is unchecked against measurements; in RPA its class is unchecked against measurements", "RPA": -0.22, "r²SCAN+rVV10": -0.57, "rev-vdW-DF2": -0.68, "vdW-DF2": -0.11, "RPBE": -0.24}, {"member": "θ-TaN(0001), with a full layer of NH in the places of the next N", "note": "1.1 per nm²; C bonded to the surface's N at 1.22 Å, with 1 N–H bond of the slab opened; in r²SCAN+rVV10 its class is unchecked against measurements; in RPA its class is unchecked against measurements", "RPA": -0.27, "r²SCAN+rVV10": -0.97, "rev-vdW-DF2": -0.69, "vdW-DF2": -0.17, "RPBE": -0.19}], "agreement": {"margin": 0.05, "all methods": {"on_each_member's_sign": {"agree": 3, "disagree": 0}, "on_each_pair's_order": {"agree": 2, "disagree": 0, "too_close_to_tell": 1}}, "r²SCAN+rVV10 against RPA": {"on_each_member's_sign": {"agree": 3, "disagree": 0}, "on_each_pair's_order": {"agree": 2, "disagree": 0, "too_close_to_tell": 1}, "mean_difference": -0.387, "mean_absolute_difference_as_percent_of_the_mean_size": 210.9, "mean_absolute_difference_in_changes_between_members_as_percent_of_their_mean_size": 281.0}, "rev-vdW-DF2 against RPA": {"on_each_member's_sign": {"agree": 3, "disagree": 0}, "on_each_pair's_order": {"agree": 2, "disagree": 0, "too_close_to_tell": 1}, "mean_difference": -0.32, "mean_absolute_difference_as_percent_of_the_mean_size": 174.5, "mean_absolute_difference_in_changes_between_members_as_percent_of_their_mean_size": 181.0}, "vdW-DF2 against RPA": {"on_each_member's_sign": {"agree": 2, "disagree": 0}, "on_each_pair's_order": {"agree": 0, "disagree": 0, "too_close_to_tell": 1}, "mean_difference": 0.105, "mean_absolute_difference_as_percent_of_the_mean_size": 42.9, "mean_absolute_difference_in_changes_between_members_as_percent_of_their_mean_size": 20.0}, "RPBE against RPA": {"on_each_member's_sign": {"agree": 2, "disagree": 0}, "on_each_pair's_order": {"agree": 0, "disagree": 0, "too_close_to_tell": 1}, "mean_difference": 0.03, "mean_absolute_difference_as_percent_of_the_mean_size": 20.4, "mean_absolute_difference_in_changes_between_members_as_percent_of_their_mean_size": 200.0}}}]}